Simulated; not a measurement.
{"series": "Adsorption of butyl compounds, BuX, on Si(100)-(2×1), with one H on each dimer atom", "what_changes": "the head group X", "about": "These values are gathered from the members' own records, and the series may have further members that aren't given here. A pair of members is compared in the methods that have both. The methods disagree on it if two put it in opposite orders, each by more than any stated margin, and it's otherwise too close to tell if one is within that margin. Signs are counted likewise. A percentage is null where the mean size is within the margin. Agreement between methods doesn't show that they're right.", "quantities": [{"quantity": "adsorption energy, in eV", "methods_and_checks": ["Plane-wave PAW DFT, with one adsorbate in a periodic slab's cell. A learned potential proposed the poses, r²SCAN+rVV10 relaxed the best, and the other functionals took its lowest structure, which they relaxed again on metals and left as it was elsewhere, so another form may be lower in them. Each value is for the lowest structure found in which the adsorbate stays whole, counted from the clean slab and the free adsorbate, and is negative for binding. A member that reacted in every start, or in effect in its lowest structure, is missing. Reactions weren't searched for and no barrier was calculated, so a member with no remark on a lower product may be only metastable too. Members can also differ in their cell, as each one's coverage shows, and unlike surfaces in their slab's thickness and in how fully they're ended."], "members": [{"member": "BuNH2", "note": "0.8 per nm²; no bond to the surface; its class is unchecked against measurements", "r²SCAN+rVV10": -0.38, "rev-vdW-DF2": -0.37, "RPBE-D3": -0.35, "HSE06-D3": -0.42, "ωB97M-V": -0.47}, {"member": "BuSH", "note": "0.8 per nm²; no bond to the surface; its class is unchecked against measurements", "r²SCAN+rVV10": -0.36, "rev-vdW-DF2": -0.38, "RPBE-D3": -0.37, "HSE06-D3": -0.49, "ωB97M-V": -0.47}, {"member": "BuPO3H2", "note": "0.4 per nm²; no bond to the surface; its class is unchecked against measurements", "r²SCAN+rVV10": -0.67, "rev-vdW-DF2": -0.65, "RPBE-D3": -0.59, "HSE06-D3": -0.8, "ωB97M-V": -0.8}], "agreement": {"margin": 0.05, "all methods": {"on_each_member's_sign": {"agree": 3, "disagree": 0}, "on_each_pair's_order": {"agree": 2, "disagree": 0, "too_close_to_tell": 1}}, "rev-vdW-DF2 against r²SCAN+rVV10": {"on_each_member's_sign": {"agree": 3, "disagree": 0}, "on_each_pair's_order": {"agree": 2, "disagree": 0, "too_close_to_tell": 1}, "mean_difference": 0.00333, "mean_absolute_difference_as_percent_of_the_mean_size": 3.5, "mean_absolute_difference_in_changes_between_members_as_percent_of_their_mean_size": 12.9}, "RPBE-D3 against r²SCAN+rVV10": {"on_each_member's_sign": {"agree": 3, "disagree": 0}, "on_each_pair's_order": {"agree": 2, "disagree": 0, "too_close_to_tell": 1}, "mean_difference": 0.0333, "mean_absolute_difference_as_percent_of_the_mean_size": 8.5, "mean_absolute_difference_in_changes_between_members_as_percent_of_their_mean_size": 29.0}, "HSE06-D3 against r²SCAN+rVV10": {"on_each_member's_sign": {"agree": 3, "disagree": 0}, "on_each_pair's_order": {"agree": 2, "disagree": 0, "too_close_to_tell": 1}, "mean_difference": -0.1, "mean_absolute_difference_as_percent_of_the_mean_size": 21.3, "mean_absolute_difference_in_changes_between_members_as_percent_of_their_mean_size": 29.0}, "ωB97M-V against r²SCAN+rVV10": {"on_each_member's_sign": {"agree": 3, "disagree": 0}, "on_each_pair's_order": {"agree": 2, "disagree": 0, "too_close_to_tell": 1}, "mean_difference": -0.11, "mean_absolute_difference_as_percent_of_the_mean_size": 23.4, "mean_absolute_difference_in_changes_between_members_as_percent_of_their_mean_size": 12.9}}}]}